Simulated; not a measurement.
{"material": "amorphous Ge₁₃Si₁₃As₇Se₆₇", "family": "chalcogenide glasses", "design": {"Ge": 13, "As": 7, "Sb": 0, "Si": 13, "Ga": 0, "chalcogens": {"Se": 100}}, "nominal_atomic_percent": {"Ge": 13, "Si": 13, "As": 7, "Se": 67.0}, "method": "One small cell of this glass, which a learned potential quenched from the melt. r²SCAN-D3 in the DFT code relaxed the atoms without spin, in a cell whose volume the potential had set, and HSE06 was run on the result. A gap lies between a cell's highest filled and lowest empty levels at Γ. The gap without tail states leaves about four orbitals per hundred atoms out of each band. The formation energy is from the elements' crystals, with no correction. The quench is many orders of magnitude faster than any real melt's, and the glass has no hydrogen or pores, so a deposited film may be denser or lighter. This composition may crystallise or unmix when it is really melted. In tests r²SCAN-D3 lowered the potential's resting cells by 20 to 75 meV/atom, so the potential's structures are approximate.", "check_against_measurements": "None of these values has been checked against measurements.", "atoms_in_the_cell": {"As": 4, "Ge": 11, "Se": 54, "Si": 11}, "shows_crystalline_order": false, "formation_energy_ev_per_atom": -0.257, "r2scan_gap_ev": 1.65, "r2scan_gap_without_tail_states_ev": 2.019, "hse06_gap_ev": 2.276, "hse06_gap_without_tail_states_ev": 2.665, "relaxation": {"converged": true, "steps": 16, "energy_change_ev": -0.873, "largest_force_left_ev_per_angstrom": 0.036}, "structure_from_the_learned_potential": {"cubic_cell_side_angstrom": 13.832, "positions_angstrom": {"As": [[8.86, 11.634, 6.861], [4.085, 13.831, 0.556], [4.889, 6.607, 3.234], [3.912, 7.161, 8.822]], "Ge": [[1.861, 8.19, 3.471], [7.43, 6.072, 11.076], [7.676, 10.444, 5.021], [2.853, 0.856, 10.233], [6.371, 0.108, 6.869], [11.647, 9.606, 11.884], [0.773, 7.213, 6.911], [8.382, 11.367, 12.979], [7.434, 4.92, 8.226], [13.401, 2.312, 5.417], [12.425, 3.454, 2.704]], "Se": [[11.135, 8.564, 0.15], [2.744, 1.902, 13.78], [11.192, 11.715, 6.292], [6.086, 5.416, 6.327], [2.6, 10.56, 0.28], [0.219, 6.328, 13.569], [8.773, 5.598, 13.017], [8.655, 6.726, 9.141], [8.53, 13.788, 5.904], [13.362, 11.245, 12.105], [6.266, 8.913, 6.221], [9.154, 9.298, 3.563], [0.508, 0.544, 10.014], [2.617, 10.37, 4.13], [12.411, 6.288, 6.567], [13.354, 7.993, 3.069], [6.582, 11.77, 3.376], [6.578, 0.781, 9.149], [11.327, 2.058, 4.292], [10.894, 5.117, 12.057], [8.676, 3.192, 7.221], [6.017, 0.919, 1.739], [4.718, 12.24, 6.548], [6.294, 4.196, 10.172], [3.171, 7.31, 1.698], [13.55, 11.647, 2.001], [7.214, 9.657, 0.295], [0.517, 9.541, 7.198], [2.871, 13.583, 2.63], [9.652, 10.645, 11.115], [13.464, 3.311, 7.559], [5.42, 1.839, 5.526], [4.398, 4.235, 3.208], [3.851, 6.866, 11.213], [3.738, 12.5, 10.579], [3.548, 9.56, 8.77], [3.751, 2.483, 11.734], [11.857, 11.513, 8.553], [3.189, 1.889, 8.132], [11.171, 5.386, 2.122], [8.162, 3.5, 3.631], [1.67, 6.261, 8.886], [6.539, 2.791, 0.417], [2.42, 6.735, 5.283], [0.551, 0.255, 6.059], [12.862, 2.802, 0.476], [0.661, 3.701, 3.835], [6.735, 6.347, 1.632], [6.868, 10.801, 9.463], [6.989, 13.202, 12.318], [11.049, 8.216, 6.71], [12.348, 8.048, 10.181], [5.922, 7.789, 11.788], [9.607, 12.147, 1.021]], "Si": [[8.155, 10.734, 2.083], [12.345, 9.299, 8.265], [5.409, 10.413, 7.733], [7.042, 3.446, 5.638], [0.951, 1.474, 7.961], [6.0, 12.743, 10.309], [6.461, 4.168, 2.242], [12.204, 4.969, 0.128], [0.328, 10.352, 0.211], [13.299, 8.229, 0.779], [1.988, 11.523, 2.268]]}}, "structure_relaxed_by_dft": {"cubic_cell_side_angstrom": 13.832, "positions_angstrom": {"As": [[8.909, 11.904, 6.636], [4.333, 13.767, 0.732], [4.766, 6.536, 3.32], [3.983, 7.167, 8.909]], "Ge": [[1.714, 8.122, 3.476], [7.187, 6.04, 11.239], [7.81, 10.368, 5.015], [2.802, 0.842, 10.314], [6.311, 0.169, 6.788], [11.706, 9.874, 11.87], [0.7, 7.2, 7.092], [8.594, 11.784, 13.073], [7.201, 4.865, 8.373], [13.587, 2.216, 5.165], [12.477, 3.334, 2.458]], "Se": [[11.171, 8.865, 0.126], [2.586, 1.484, 0.196], [11.198, 11.723, 6.004], [5.784, 5.292, 6.514], [2.861, 10.527, 0.329], [0.092, 6.277, 13.468], [8.598, 5.701, 13.136], [8.4, 6.688, 9.289], [8.293, 0.043, 5.482], [0.052, 10.835, 11.827], [6.618, 8.812, 6.4], [9.369, 9.386, 3.48], [0.55, 0.274, 9.735], [2.496, 10.262, 4.161], [12.315, 6.235, 7.063], [13.237, 8.005, 2.959], [6.402, 11.298, 3.331], [6.825, 0.706, 9.054], [11.601, 1.704, 3.95], [10.642, 5.201, 12.012], [8.482, 3.169, 7.328], [6.113, 1.117, 1.929], [4.802, 12.158, 6.589], [6.101, 4.132, 10.351], [3.04, 7.155, 1.764], [13.736, 11.742, 1.752], [7.56, 9.823, 0.063], [0.436, 9.482, 7.55], [3.185, 13.434, 2.832], [10.119, 11.565, 11.295], [13.371, 3.065, 7.38], [5.225, 1.844, 5.541], [4.498, 4.103, 3.207], [3.612, 7.012, 11.271], [3.823, 12.53, 10.56], [3.55, 9.515, 8.439], [3.224, 2.45, 11.998], [11.712, 11.597, 8.306], [3.238, 2.105, 8.363], [11.023, 5.2, 2.025], [8.173, 3.608, 3.848], [1.828, 6.038, 8.814], [6.861, 2.848, 0.479], [2.219, 6.742, 5.339], [1.057, 0.34, 5.821], [12.825, 2.815, 0.168], [0.656, 3.779, 3.627], [6.708, 6.45, 1.887], [6.924, 10.768, 9.569], [7.066, 13.432, 12.276], [11.057, 8.177, 6.571], [11.652, 8.198, 10.186], [5.687, 7.699, 12.074], [9.449, 12.538, 1.304]], "Si": [[8.207, 10.752, 2.059], [12.112, 9.335, 8.252], [5.569, 10.328, 7.758], [6.875, 3.442, 5.706], [1.109, 1.441, 7.85], [6.087, 12.77, 10.291], [6.575, 4.198, 2.3], [12.037, 4.973, 13.824], [0.594, 10.278, 0.126], [13.324, 8.242, 0.674], [2.118, 11.485, 2.279]]}}, "run_times": ["a learned potential's quench at 0.5 K/ps in LAMMPS, 4 melts to a run, 4 runs (400 atoms): 4,997 to 6,865 s each on 4 vCPUs (AMD EPYC).", "a learned potential's quench of 6 small cells in LAMMPS (79 atoms): 202 s on 4 vCPUs (AMD EPYC).", "r²SCAN-D3 relaxation, 6 runs (79 to 83 atoms): 117 to 340 s each on 16 vCPUs (AMD EPYC, Intel Xeon).", "r²SCAN-D3 single point, 6 runs (79 to 83 atoms): 11 to 34 s each on 16 vCPUs (AMD EPYC, Intel Xeon).", "HSE06 single point, 6 runs (79 to 83 atoms): 31 to 62 s each on 16 vCPUs (AMD EPYC, Intel Xeon)."]}